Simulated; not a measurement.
{"series": "The ideal strength of corundum-type crystals in shear on (0 0 0 1) along [2 -1 -1 0]", "what_changes": "the crystal", "about": "These values are gathered from the members' own records, and the series may have further members that aren't given here. A pair of members is compared in the methods that have both. The methods disagree on it if two put it in opposite orders, each by more than any stated margin, and it's otherwise too close to tell if one is within that margin. Signs are counted likewise. A percentage is null where the mean size is within the margin. Agreement between methods doesn't show that they're right.", "quantities": [{"quantity": "the peak stress, in GPa", "methods_and_checks": ["The ideal strength is the first peak of the true stress against the engineering strain, along a path that keeps the cell's periodicity and the symmetry that the load leaves. It is an upper bound for a crystal with no defects, and real ones usually fail far below it. Each functional followed its own path in VASP 6.6.1 (a patched build), but any value of HSE06's is an estimate from a single point. On the cases calculated so far, the main method missed its check against published measurements, most of them taken from abstracts or at second hand: a crystal's lowest limit in shear differed from the stress at an indenter's first pop-in by 38% (1.9 GPa) at the median of 22 crystals, and was the higher in 12, and the order was right in 83% of the pairs whose measurements differ by over 30%."], "members": [{"member": "corundum-type Al2O3", "r2SCAN": 19.2, "PBEsol": 18.8, "RPBE": 14.1, "HSE06": 18.6}, {"member": "corundum-type Ga2O3", "r2SCAN": 9.81, "PBEsol": 9.43, "RPBE": 6.05, "HSE06": 9.11}], "agreement": {"margin": 0.2, "all methods": {"on_each_member's_sign": {"agree": 2, "disagree": 0}, "on_each_pair's_order": {"agree": 1, "disagree": 0}}, "PBEsol against r2SCAN": {"on_each_member's_sign": {"agree": 2, "disagree": 0}, "on_each_pair's_order": {"agree": 1, "disagree": 0}, "mean_difference": -0.39, "mean_absolute_difference_as_percent_of_the_mean_size": 2.7, "mean_absolute_difference_in_changes_between_members_as_percent_of_their_mean_size": 0.2}, "RPBE against r2SCAN": {"on_each_member's_sign": {"agree": 2, "disagree": 0}, "on_each_pair's_order": {"agree": 1, "disagree": 0}, "mean_difference": -4.43, "mean_absolute_difference_as_percent_of_the_mean_size": 30.5, "mean_absolute_difference_in_changes_between_members_as_percent_of_their_mean_size": 14.3}, "HSE06 against r2SCAN": {"on_each_member's_sign": {"agree": 2, "disagree": 0}, "on_each_pair's_order": {"agree": 1, "disagree": 0}, "mean_difference": -0.65, "mean_absolute_difference_as_percent_of_the_mean_size": 4.5, "mean_absolute_difference_in_changes_between_members_as_percent_of_their_mean_size": 1.1}}}, {"quantity": "the strain at the peak, in per cent", "methods_and_checks": ["The ideal strength is the first peak of the true stress against the engineering strain, along a path that keeps the cell's periodicity and the symmetry that the load leaves. It is an upper bound for a crystal with no defects, and real ones usually fail far below it. Each functional followed its own path in VASP 6.6.1 (a patched build), but any value of HSE06's is an estimate from a single point. On the cases calculated so far, the main method missed its check against published measurements, most of them taken from abstracts or at second hand: a crystal's lowest limit in shear differed from the stress at an indenter's first pop-in by 38% (1.9 GPa) at the median of 22 crystals, and was the higher in 12, and the order was right in 83% of the pairs whose measurements differ by over 30%."], "members": [{"member": "corundum-type Al2O3", "r2SCAN": 17.5, "PBEsol": 18.6, "RPBE": 16.1}, {"member": "corundum-type Ga2O3", "r2SCAN": 15.1, "PBEsol": 15.8, "RPBE": 13.2}], "agreement": {"margin": 2.0, "all methods": {"on_each_member's_sign": {"agree": 2, "disagree": 0}, "on_each_pair's_order": {"agree": 1, "disagree": 0}}, "PBEsol against r2SCAN": {"on_each_member's_sign": {"agree": 2, "disagree": 0}, "on_each_pair's_order": {"agree": 1, "disagree": 0}, "mean_difference": 0.9, "mean_absolute_difference_as_percent_of_the_mean_size": 5.5, "mean_absolute_difference_in_changes_between_members_as_percent_of_their_mean_size": 16.7}, "RPBE against r2SCAN": {"on_each_member's_sign": {"agree": 2, "disagree": 0}, "on_each_pair's_order": {"agree": 1, "disagree": 0}, "mean_difference": -1.65, "mean_absolute_difference_as_percent_of_the_mean_size": 10.1, "mean_absolute_difference_in_changes_between_members_as_percent_of_their_mean_size": 20.8}}}]}